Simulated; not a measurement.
{"title": "He dissolved in orthorhombic MoN, between its sites and at its vacancies", "series": ["He in conducting nitrides, at vacancies", "He in conducting nitrides, between the sites", "Light impurities in orthorhombic MoN, at Mo vacancies", "Light impurities in orthorhombic MoN, at N vacancies", "Light impurities in orthorhombic MoN, between the sites"], "method": "Plane-wave PAW DFT in VASP 6.6.1, in a neutral periodic cell of the ideal crystal, of fixed size, with no spin–orbit coupling. The supercells have no spin, though PBEsol tested the guest's main structures for a moment. The learned potentials PET-MAD-S 1.6 and PET-OMAD-S 1.0 proposed structures and shaped the optimiser's steps, and give none of the values. r²SCAN relaxed them with quicker settings: a coarse 2×2×2 k-mesh, a smearing of 0.2 eV, a cutoff of 400 eV, and softer PAW datasets, some with fewer semicore shells. Those also gave the guest's force constants, by central differences with the host held still. Its final energies are single points at 500 eV, with the recommended or harder datasets, on a 6×6×5 mesh in the coarse mesh's density (Harris's energy), extrapolated from a smearing of 0.1 eV to none. For those each structure was given any symmetry that it had within 0.1 Å, and stretched to those datasets' lattice, which was relaxed at 800 eV. r²SCAN+rVV10, PBEsol and RPBE gave single points at those structures on the coarse mesh, stretched to each one's own lattice (for r²SCAN+rVV10 only to first order, by the pressure), and take r²SCAN's correction for the mesh and its force constants. Each relaxed its own gases and elements.", "search": "Each potential relaxed the guest from starts all over the crystal and within 2.8 Å of each vacancy, and shook the lowest forms. Forms with a neighbour of another element in the vacancy, and the guest at that neighbour's site, were also sought. r²SCAN screened the unlike low ones by single points, and relaxed the likeliest. A lower form can be missed, and the guest meets no other defect or guest. Twenty random cases were searched again, harder and from another seed but with the same potentials. They gave no lower interstitial, and one trap that was 0.04 eV lower. ", "definitions": "A solution energy is that of putting one guest atom in the crystal, in the lowest form found, and is positive where that costs energy. It's static unless it has the zero-point energies, of the guest and the gas alone. At a vacancy the guest may take the empty site or lie beside it, and the removed atom joins its own pure element (body-centred cubic Mo; N₂ gas), so those energies are lower in a crystal that is poor in that element, and the sites are not for one equilibrium. A binding energy is that gained when an interstitial guest meets a vacancy that is already there. A solubility is the guests per host atom in equilibrium with 1 bar of each named gas, for an ideal gas and guests that don't meet. Above about −2 it only says how far the guest's activity must fall for the solution to be dilute, and any compound that the guest forms with the host would cap it. Values at a temperature count the guest's own harmonic vibrations and its equivalent places, but not the host's vibrations, expansion, melting or changes of phase, which can be worth a decade or two. A relaxation volume is the defect's swelling of the crystal at a fixed shape: the rise in the cell's pressure times its volume, over the bulk modulus for an even scaling of the perfect crystal. A free crystal's can differ much where the crystal is anisotropic or its atoms shift under pressure, and a small one even in sign. The strain energy is roughly what the even swelling would release, and hasn't been taken off.", "known_errors": "We found no sound measurement for this sort of guest and host, so these values are unchecked. In tests, a still finer mesh moved solution and binding energies by up to 0.07 eV (6%) in eight cases, harder datasets at 600 eV by up to 0.04 eV (1%) in six, and a self-consistent density moved five solution energies by up to 0.03 eV (1%). Seventeen metals' vacancies were within 3% of a second program's. The fine mesh's own correction can be 0.6 eV (20 to 60%), so the other methods, which borrow it, aren't wholly independent. The cell's size wasn't tested. Relaxation volumes come from the coarse mesh, and were up to 12% off for five interstitials, and probably about 20% for copper's vacancy, though one doubtful test gave 50%.", "host": {"name": "orthorhombic MoN", "structure": "MnP type, a distortion of the NiAs stacking, as a model of the hexagonal δ phase, which is unstable at 0 K in r²SCAN", "space_group": "Pnma (62)", "r²SCAN lattice constants, Å": [5.625, 2.857, 5.024], "r²SCAN bulk modulus, under a uniform stretch with no relaxation, GPa": 370, "supercell": "96 sites, about 10 Å or more from their images", "formation energy, eV per atom": {"r²SCAN": -0.5, "r²SCAN+rVV10": -0.58, "PBEsol": -0.61, "RPBE": -0.23}, "r²SCAN mean Bader charges, e": {"Mo": 1.46, "N": -1.46}}, "forms": {"as an interstitial": {"solution energy, eV": {"from He gas": {"static": {"r²SCAN": 4.19, "r²SCAN+rVV10": 4.22, "PBEsol": 4.76, "RPBE": 4.66}, "with zero-point energies": {"r²SCAN": 4.35, "r²SCAN+rVV10": 4.38, "PBEsol": 4.92, "RPBE": 4.82}}}, "agreement": "r²SCAN, r²SCAN+rVV10, PBEsol and RPBE put the static solution energy from He gas from 4.19 to 4.76 eV, a spread of 14% of r²SCAN's value.", "log₁₀ of the solubility in this form": {"under He": {"100 °C": {"r²SCAN": -64.8, "r²SCAN+rVV10": -65.2, "PBEsol": -72.5, "RPBE": -71.1}, "400 °C": {"r²SCAN": -39.0, "r²SCAN+rVV10": -39.3, "PBEsol": -43.3, "RPBE": -42.6}, "800 °C": {"r²SCAN": -27.1, "r²SCAN+rVV10": -27.3, "PBEsol": -29.8, "RPBE": -29.3}}}, "r²SCAN's lowest form": {"form": "The guest lies 1.79 Å from the nearest site, which is one of N.", "guest's nearest atoms' distances, Å": {"N": [1.92, 1.92, 1.95, 2.06], "Mo": [1.98, 1.99, 2.11]}, "guest's Bader charge, e": -0.09, "guest's Bader volume, Å³": 3.0, "quanta of the guest's vibrations, meV": [96, 108, 114], "relaxation volume, Å³": 6.0, "strain energy of the fixed cell, eV": 0.04, "atoms around the guest (x y z from it, Å)": "N 0.73 -1.49 0.97; N 0.65 1.54 0.95; N 0.87 0.03 -1.74; Mo -0.68 -1.58 -0.97; Mo -0.70 1.61 -0.94; N -2.06 0.00 0.04; Mo -0.71 -0.02 1.99; Mo 2.14 -1.37 -0.63; Mo 2.13 1.40 -0.65; Mo 2.11 0.08 1.62; Mo -0.69 0.07 -3.14; N 0.84 2.87 -1.63; N 0.84 -2.88 -1.63; Mo -0.68 -2.79 1.87; N -1.99 -2.82 0.11"}}, "at the Mo vacancy": {"lone vacancy's formation energy, eV": {"r²SCAN": 0.98, "r²SCAN+rVV10": 1.16, "PBEsol": 1.38, "RPBE": 0.69}, "solution energy, with the making of the vacancy, eV": {"from He gas": {"static": {"r²SCAN": 2.14, "r²SCAN+rVV10": 2.26, "PBEsol": 2.51, "RPBE": 2.08}, "with zero-point energies": {"r²SCAN": 2.25, "r²SCAN+rVV10": 2.37, "PBEsol": 2.62, "RPBE": 2.19}}}, "binding energy, eV": {"static": {"r²SCAN": 3.03, "r²SCAN+rVV10": 3.12, "PBEsol": 3.63, "RPBE": 3.27}, "with zero-point energies": {"r²SCAN": 3.08, "r²SCAN+rVV10": 3.17, "PBEsol": 3.68, "RPBE": 3.32}}, "agreement": "r²SCAN, r²SCAN+rVV10, PBEsol and RPBE put the static binding energy from 3.03 to 3.63 eV, a spread of 20% of r²SCAN's value.", "log₁₀ of the vacancies per host atom that would trap half of the guests": {"100 °C": {"r²SCAN": -42.1, "r²SCAN+rVV10": -43.2, "PBEsol": -50.2, "RPBE": -45.2}, "400 °C": {"r²SCAN": -23.6, "r²SCAN+rVV10": -24.3, "PBEsol": -28.1, "RPBE": -25.4}, "800 °C": {"r²SCAN": -15.1, "r²SCAN+rVV10": -15.5, "PBEsol": -17.9, "RPBE": -16.2}}, "in r²SCAN": {"form": "The guest is on a site of Mo, 0.13 Å from its centre.", "guest's nearest atoms' distances, Å": {"N": [2.2, 2.2, 2.23, 2.24, 2.24, 2.29], "Mo": [2.72, 2.75, 2.79, 2.79]}, "guest's Bader charge, e": -0.06, "guest's Bader volume, Å³": 4.8, "quanta of the guest's vibrations, meV": [66, 68, 80], "relaxation volume, Å³": -2.7, "strain energy of the fixed cell, eV": 0.01, "atoms around the guest (x y z from it, Å)": "N 1.40 1.46 -0.87; N 1.40 -1.46 -0.87; N -1.37 0.00 -1.75; N -1.46 -1.46 0.86; N -1.46 1.46 0.86; N 1.52 0.00 1.70; Mo -2.71 0.00 -0.16; Mo 2.74 0.00 -0.17; Mo 0.04 -1.50 2.35; Mo 0.04 1.50 2.35; Mo 0.04 2.87 0.10; Mo 0.04 -2.87 0.10; Mo 0.05 1.37 -2.63; Mo 0.05 -1.37 -2.63"}}, "at the N vacancy": {"lone vacancy's formation energy, eV": {"r²SCAN": 2.12, "r²SCAN+rVV10": 2.32, "PBEsol": 2.32, "RPBE": 1.45}, "solution energy, with the making of the vacancy, eV": {"from He gas": {"static": {"r²SCAN": 5.63, "r²SCAN+rVV10": 5.83, "PBEsol": 5.78, "RPBE": 5.13}, "with zero-point energies": {"r²SCAN": 5.74, "r²SCAN+rVV10": 5.93, "PBEsol": 5.88, "RPBE": 5.23}}}, "binding energy, eV": {"static": {"r²SCAN": 0.68, "r²SCAN+rVV10": 0.72, "PBEsol": 1.3, "RPBE": 0.98}, "with zero-point energies": {"r²SCAN": 0.73, "r²SCAN+rVV10": 0.77, "PBEsol": 1.36, "RPBE": 1.03}}, "agreement": "r²SCAN, r²SCAN+rVV10, PBEsol and RPBE put the static binding energy from 0.68 to 1.30 eV, a spread of 91% of r²SCAN's value.", "log₁₀ of the vacancies per host atom that would trap half of the guests": {"100 °C": {"r²SCAN": -10.6, "r²SCAN+rVV10": -11.1, "PBEsol": -19.0, "RPBE": -14.7}, "400 °C": {"r²SCAN": -6.4, "r²SCAN+rVV10": -6.6, "PBEsol": -11.0, "RPBE": -8.6}, "800 °C": {"r²SCAN": -4.4, "r²SCAN+rVV10": -4.6, "PBEsol": -7.3, "RPBE": -5.8}}, "in r²SCAN": {"form": "The guest lies 1.06 Å from the nearest site, which is one of N. Site with no atom of its own within 0.7 Å: N (1.1 Å from the guest).", "guest's nearest atoms' distances, Å": {"Mo": [1.94, 1.99, 2.37, 2.43], "N": [2.12, 2.13, 2.37]}, "guest's Bader charge, e": -0.12, "guest's Bader volume, Å³": 3.8, "quanta of the guest's vibrations, meV": [54, 71, 87], "relaxation volume, Å³": 3.3, "strain energy of the fixed cell, eV": 0.01, "atoms around the guest (x y z from it, Å)": "Mo -1.01 0.95 1.36; Mo -0.99 -0.63 -1.61; N 0.37 -2.01 -0.56; N 0.49 -0.55 2.00; Mo 1.92 0.81 1.13; N -2.28 -0.59 0.32; Mo 1.92 -0.68 -1.32; Mo -0.94 -2.10 1.26; Mo 1.86 -1.93 0.99; Mo -0.98 2.27 -1.55; N 0.55 2.28 1.98; Mo 1.85 2.27 -1.21; N 0.56 -0.59 -3.06; N -2.26 2.27 0.26; N 3.36 -0.56 0.26; N -2.45 0.82 -2.24"}}}, "run_times": ["a perfect crystal, relaxed in r²SCAN in VASP, 3 runs (1 to 8 atoms): 80 to 1,858 s each on 32 vCPUs (AMD EPYC).", "a perfect crystal, relaxed in PBEsol in VASP, 2 runs (1 to 8 atoms): 40 to 996 s each on 32 vCPUs (AMD EPYC).", "a perfect crystal, relaxed in RPBE in VASP, 2 runs (1 to 8 atoms): 49 to 1,323 s each on 32 vCPUs (AMD EPYC).", "a perfect crystal, relaxed in r²SCAN+rVV10 in VASP, 2 runs (1 to 8 atoms): 50 to 1,572 s each on 32 vCPUs (AMD EPYC).", "a reference gas, relaxed in r²SCAN in VASP, with its vibrations, 2 runs (1 to 2 atoms): 48 to 351 s each on 16 vCPUs (AMD EPYC).", "a reference gas, relaxed in PBEsol in VASP, with its vibrations, 2 runs (1 to 2 atoms): 33 to 131 s each on 16 vCPUs (AMD EPYC).", "a reference gas, relaxed in RPBE in VASP, with its vibrations, 2 runs (1 to 2 atoms): 43 to 185 s each on 16 vCPUs (AMD EPYC).", "a reference gas, relaxed in r²SCAN+rVV10 in VASP, with its vibrations, 2 runs (1 to 2 atoms): 65 to 1,448 s each on 16 vCPUs (AMD EPYC).", "single points in r²SCAN and r²SCAN+rVV10 in VASP, with Bader charges by critic2, and r²SCAN's levels on the fine mesh, 8 runs (95 to 97 atoms): 2,908 to 6,784 s each on 32 vCPUs (AMD EPYC, Intel Xeon).", "a PBEsol single point in VASP, on the coarse mesh, 8 runs (95 to 97 atoms): 409 to 681 s each on 16 vCPUs (AMD EPYC, Intel Xeon).", "a RPBE single point in VASP, on the coarse mesh, 8 runs (95 to 97 atoms): 516 to 901 s each on 16 vCPUs (AMD EPYC, Intel Xeon).", "a search for forms and paths with the learned potential PET-MAD-S 1.6, which only proposes structures (97 atoms): 399 s on 8 vCPUs (Intel Xeon).", "a search for forms and paths with the learned potential PET-OMAD-S 1.0, which only proposes structures (97 atoms): 479 s on 8 vCPUs (AMD EPYC).", "the choice of the next runs, with any further paths from the learned potential PET-MAD-S 1.6, 4 runs: 1 to 3 s each on 4 vCPUs (AMD EPYC, Intel Xeon).", "a r²SCAN single point in VASP, to screen a proposed structure, 20 runs (95 to 97 atoms): 393 to 1,004 s each on 16 vCPUs (AMD EPYC, Intel Xeon).", "a r²SCAN relaxation in VASP, with the guest's force constants, 5 runs (96 to 97 atoms): 2,897 to 4,727 s each on 32 vCPUs (AMD EPYC, Intel Xeon).", "a r²SCAN search for a saddle in VASP, with the guest's force constants and a descent to its ends, 2 runs (97 atoms): 4,373 to 8,027 s each on 32 vCPUs (AMD EPYC, Intel Xeon).", "PBEsol single points in VASP, with and without spin, 4 runs (96 to 97 atoms): 944 to 1,704 s each on 16 vCPUs (AMD EPYC, Intel Xeon).", "a search for single sites' forms with the learned potential PET-MAD-S 1.6, which only proposes structures, 2 runs (95 atoms): 466 to 624 s each on 4 vCPUs (AMD EPYC).", "a search for single sites' forms with the learned potential PET-OMat-S 1.0, which only proposes structures, 2 runs (95 atoms): 341 to 469 s each on 4 vCPUs (AMD EPYC).", "a r²SCAN relaxation in VASP, 2 runs (95 atoms): 708 to 2,283 s each on 32 vCPUs (Intel Xeon).", "a search for the guest's forms at a vacancy with the learned potential PET-MAD-S 1.6, which only proposes structures, 4 runs (96 atoms): 131 to 699 s each on 8 vCPUs (AMD EPYC, Intel Xeon).", "a search for the guest's forms at a vacancy with the learned potential PET-OMAD-S 1.0, which only proposes structures, 2 runs (96 atoms): 95 to 174 s each on 8 vCPUs (Intel Xeon)."]}